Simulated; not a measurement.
{"series": "The 180° wall on (010), with the tetragonal pattern reversed and the polar layers in register, which is locally Pbca, moving so that the threefold oxygens pass through the cations' plane, into the next tetrahedron along c, with N in place of O, with a charge of −1, at (0.25, 0.25, 0.25) of the non-polar parent's cell, in a supercell of 168 sites", "what_changes": "the crystal", "about": "These values are gathered from the members' own records, and the series may have further members that aren't given here. A pair of members is compared in the methods that have both. The methods disagree on it if two put it in opposite orders, each by more than any stated margin, and it's otherwise too close to tell if one is within that margin. Signs are counted likewise. A percentage is null where the mean size is within the margin. Agreement between methods doesn't show that they're right.", "quantities": [{"quantity": "the defect's binding energy to the wall, in eV", "methods_and_checks": ["Plane-wave PAW DFT at 0 K in the DFT code. The structures are r²SCAN+rVV10's, and the other methods are single points on those, scaled to their own lattices. No measured binding energy was found. In cells of 1.5 to 2.25 times the area, those of 54 cases in wurtzites changed on average by 7% of their mean size (one more took another form), three in PbTiO₃ by 27% and nine in HfO₂ by 23%."], "members": [{"member": "HfO₂", "r²SCAN+rVV10": 0.009, "r²SCAN": 0.009, "PBEsol": 0.008, "LDA": 0.007, "HSE06": 0.017}, {"member": "Hf₀.₅Zr₀.₅O₂ (ordered, in planes that alternate along c)", "r²SCAN+rVV10": 0.01, "r²SCAN": 0.014, "PBEsol": 0.01, "LDA": 0.009, "HSE06": 0.023}, {"member": "ZrO₂", "r²SCAN+rVV10": 0.01, "r²SCAN": 0.014, "PBEsol": 0.01, "LDA": 0.008, "HSE06": 0.023}], "agreement": {"margin": 0.02, "all methods": {"on_each_member's_sign": {"agree": 0, "disagree": 0, "too_close_to_tell": 3}, "on_each_pair's_order": {"agree": 0, "disagree": 0, "too_close_to_tell": 3}}, "r²SCAN against r²SCAN+rVV10": {"on_each_member's_sign": {"agree": 0, "disagree": 0, "too_close_to_tell": 3}, "on_each_pair's_order": {"agree": 0, "disagree": 0, "too_close_to_tell": 3}, "mean_difference": 0.00267, "mean_absolute_difference_as_percent_of_the_mean_size": null, "mean_absolute_difference_in_changes_between_members_as_percent_of_their_mean_size": null}, "PBEsol against r²SCAN+rVV10": {"on_each_member's_sign": {"agree": 0, "disagree": 0, "too_close_to_tell": 3}, "on_each_pair's_order": {"agree": 0, "disagree": 0, "too_close_to_tell": 3}, "mean_difference": -0.000333, "mean_absolute_difference_as_percent_of_the_mean_size": null, "mean_absolute_difference_in_changes_between_members_as_percent_of_their_mean_size": null}, "LDA against r²SCAN+rVV10": {"on_each_member's_sign": {"agree": 0, "disagree": 0, "too_close_to_tell": 3}, "on_each_pair's_order": {"agree": 0, "disagree": 0, "too_close_to_tell": 3}, "mean_difference": -0.00167, "mean_absolute_difference_as_percent_of_the_mean_size": null, "mean_absolute_difference_in_changes_between_members_as_percent_of_their_mean_size": null}, "HSE06 against r²SCAN+rVV10": {"on_each_member's_sign": {"agree": 0, "disagree": 0, "too_close_to_tell": 3}, "on_each_pair's_order": {"agree": 0, "disagree": 0, "too_close_to_tell": 3}, "mean_difference": 0.0113, "mean_absolute_difference_as_percent_of_the_mean_size": null, "mean_absolute_difference_in_changes_between_members_as_percent_of_their_mean_size": null}}}, {"quantity": "the barrier of the step through the defect, as the mean of its two directions, less the clean wall's, in eV", "methods_and_checks": ["Plane-wave PAW DFT at 0 K in the DFT code. The structures are r²SCAN+rVV10's, and the other methods are single points on those, scaled to their own lattices. These barriers are for a periodic cell, and none has been checked against a measurement. In AlN eight defects' effects on one changed by 100% of their mean size, on average, in a cell of twice the area."], "members": [{"member": "HfO₂", "r²SCAN+rVV10": 0.032, "r²SCAN": 0.034, "PBEsol": 0.034, "LDA": 0.032, "HSE06": 0.034}, {"member": "Hf₀.₅Zr₀.₅O₂ (ordered, in planes that alternate along c)", "r²SCAN+rVV10": 0.019, "r²SCAN": 0.02, "PBEsol": 0.023, "LDA": 0.021, "HSE06": 0.021}, {"member": "ZrO₂", "r²SCAN+rVV10": 0.014, "r²SCAN": 0.015, "PBEsol": 0.018, "LDA": 0.017, "HSE06": 0.016}], "agreement": {"margin": 0.02, "all methods": {"on_each_member's_sign": {"agree": 1, "disagree": 0, "too_close_to_tell": 2}, "on_each_pair's_order": {"agree": 0, "disagree": 0, "too_close_to_tell": 3}}, "r²SCAN against r²SCAN+rVV10": {"on_each_member's_sign": {"agree": 1, "disagree": 0, "too_close_to_tell": 2}, "on_each_pair's_order": {"agree": 0, "disagree": 0, "too_close_to_tell": 3}, "mean_difference": 0.00133, "mean_absolute_difference_as_percent_of_the_mean_size": 6.2, "mean_absolute_difference_in_changes_between_members_as_percent_of_their_mean_size": null}, "PBEsol against r²SCAN+rVV10": {"on_each_member's_sign": {"agree": 1, "disagree": 0, "too_close_to_tell": 2}, "on_each_pair's_order": {"agree": 0, "disagree": 0, "too_close_to_tell": 3}, "mean_difference": 0.00333, "mean_absolute_difference_as_percent_of_the_mean_size": 15.4, "mean_absolute_difference_in_changes_between_members_as_percent_of_their_mean_size": null}, "LDA against r²SCAN+rVV10": {"on_each_member's_sign": {"agree": 1, "disagree": 0, "too_close_to_tell": 2}, "on_each_pair's_order": {"agree": 0, "disagree": 0, "too_close_to_tell": 3}, "mean_difference": 0.00167, "mean_absolute_difference_as_percent_of_the_mean_size": 7.7, "mean_absolute_difference_in_changes_between_members_as_percent_of_their_mean_size": null}, "HSE06 against r²SCAN+rVV10": {"on_each_member's_sign": {"agree": 1, "disagree": 0, "too_close_to_tell": 2}, "on_each_pair's_order": {"agree": 0, "disagree": 0, "too_close_to_tell": 3}, "mean_difference": 0.002, "mean_absolute_difference_as_percent_of_the_mean_size": 9.2, "mean_absolute_difference_in_changes_between_members_as_percent_of_their_mean_size": null}}}, {"quantity": "the highest climb to pass the defect, in the harder direction, less the clean wall's barrier, in eV", "methods_and_checks": ["Plane-wave PAW DFT at 0 K in the DFT code. The structures are r²SCAN+rVV10's, and the other methods are single points on those, scaled to their own lattices. These barriers are for a periodic cell, and none has been checked against a measurement. In AlN eight defects' effects on one changed by 100% of their mean size, on average, in a cell of twice the area."], "members": [{"member": "HfO₂", "r²SCAN+rVV10": 0.112, "r²SCAN": 0.11, "PBEsol": 0.106, "LDA": 0.108, "HSE06": 0.116}, {"member": "Hf₀.₅Zr₀.₅O₂ (ordered, in planes that alternate along c)", "r²SCAN+rVV10": 0.102, "r²SCAN": 0.101, "PBEsol": 0.098, "LDA": 0.103, "HSE06": 0.108}, {"member": "ZrO₂", "r²SCAN+rVV10": 0.081, "r²SCAN": 0.08, "PBEsol": 0.077, "LDA": 0.083, "HSE06": 0.088}], "agreement": {"margin": 0.02, "all methods": {"on_each_member's_sign": {"agree": 3, "disagree": 0}, "on_each_pair's_order": {"agree": 1, "disagree": 0, "too_close_to_tell": 2}}, "r²SCAN against r²SCAN+rVV10": {"on_each_member's_sign": {"agree": 3, "disagree": 0}, "on_each_pair's_order": {"agree": 2, "disagree": 0, "too_close_to_tell": 1}, "mean_difference": -0.00133, "mean_absolute_difference_as_percent_of_the_mean_size": 1.4, "mean_absolute_difference_in_changes_between_members_as_percent_of_their_mean_size": 3.2}, "PBEsol against r²SCAN+rVV10": {"on_each_member's_sign": {"agree": 3, "disagree": 0}, "on_each_pair's_order": {"agree": 2, "disagree": 0, "too_close_to_tell": 1}, "mean_difference": -0.00467, "mean_absolute_difference_as_percent_of_the_mean_size": 4.7, "mean_absolute_difference_in_changes_between_members_as_percent_of_their_mean_size": 6.5}, "LDA against r²SCAN+rVV10": {"on_each_member's_sign": {"agree": 3, "disagree": 0}, "on_each_pair's_order": {"agree": 1, "disagree": 0, "too_close_to_tell": 2}, "mean_difference": -0.000333, "mean_absolute_difference_as_percent_of_the_mean_size": 2.4, "mean_absolute_difference_in_changes_between_members_as_percent_of_their_mean_size": 19.4}, "HSE06 against r²SCAN+rVV10": {"on_each_member's_sign": {"agree": 3, "disagree": 0}, "on_each_pair's_order": {"agree": 1, "disagree": 0, "too_close_to_tell": 2}, "mean_difference": 0.00567, "mean_absolute_difference_as_percent_of_the_mean_size": 5.8, "mean_absolute_difference_in_changes_between_members_as_percent_of_their_mean_size": 9.7}}}]}